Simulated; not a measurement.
{"material": "P-3m1 Ge₂Sb₂Te₅(0001) on P6₃mc BeO(11-20)", "family": "junctions of semiconductors and insulators", "design": {"substrate": "BeO", "film": "Ge2Sb2Te5", "fit": 1}, "method": "One abrupt interface between two stoichiometric slabs in vacuum, at 0 K, with the film strained to the substrate. Indices are on the axes of each space group's standard setting. Each crystal was relaxed beforehand in r²SCAN+rVV10 in VASP. The learned potential PET-MAD ranked its faces and endings, and with D3 chose the arrangement, and but for magnetic metals and some other magnets set the film's thinning and inner displacements and each slab's far face, which DFT holds as they are. r²SCAN+rVV10 in our DFT code (PAW, 480 eV, dipole correction) relaxed up to 6 Å on each side of the interface, and the same atoms of each slab alone, for up to three pairs of endings. The values are those of the pair with the highest work of separation less the cost of its two cuts, which is the potential's less what the bare slabs gain in DFT. Band edges are those of the unstrained bulk crystals in HSE06, plus any spin–orbit shift from r²SCAN in VASP, lined up by the atoms' potentials in each slab's middle, and followed to the interface along any field there.", "check_against_measurements": {"summary": "The valence offsets were compared with published measurements on 103 pairs, whatever face was measured, and the conduction offsets on 40, many of them derived from measured gaps. They were 0.91 and 0.93 eV off (root mean square). Half of the valence offsets were within 0.38 eV, but 19 missed by over 1 eV, and the worst by 3.9 eV. Sorted afterwards, those with a face that is said to be made neutral by a partly filled plane, or with a warning of a field, did no better than predicting no change, and those with a gap of over 6 eV were about 1.2 eV off. The work and the dipole are unchecked. About a fifth of the library was added after this comparison: most of its magnets, ordered alloys and semimetals, every crystal of over 24 atoms, and those with Pr, Nd or a noble gas.", "properties": {"valence offset": {"bar": "missed, with a mean error in a change of 0.92 eV, against a bar of 0.35 and 1.76 for predicting no change", "least_change_taken_as_resolved": "0.95 eV"}, "conduction offset": {"bar": "missed, with a mean error in a change of 0.70 eV, against a bar of 0.35 and 1.42 for predicting no change", "least_change_taken_as_resolved": "0.95 eV"}}}, "warnings": ["Spin–orbit coupling may close or invert Ge₂Sb₂Te₅'s gap, which these edges don't allow for, so they may be out by a few tenths of an eV.", "Ge₂Sb₂Te₅ is a small ordered cell, which stands for a crystal whose mixed atoms are usually disordered. Its gap and band edges may differ from a random one's by a few tenths of an eV.", "Nothing tests how far the two crystals would react in time, or whether this interface could be grown. Other faces, endings or oxygen contents can give very different values."], "substrate": {"formula": "BeO", "space_group": "P6_3mc", "lattice_lengths_A": [2.689, 2.689, 4.366], "face": "(11-20)", "cells_in_the_ending": 1, "outer_planes_before_relaxing": "Be₂O₂, Be₂O₂ at 1.3 Å, Be₂O₂ at 2.7 Å", "on_the_relaxed_bare_face": "each element's outermost atom lies at a depth of 0.0 Å for O and 0.2 Å for Be", "hse06_gap_eV": 9.59, "r2scan_rvv10_gap_without_spin_orbit_coupling_eV": 8.51, "spin_orbit_coupling_included": false, "bare_ionisation_energy_eV": 8.56, "bare_electron_affinity_eV": -1.03}, "film": {"formula": "Ge2Sb2Te5", "space_group": "P-3m1", "lattice_lengths_A": [4.243, 4.243, 17.33], "face": "(0001)", "cells_in_the_ending": 1, "outer_planes_before_relaxing": "Te, Sb at 1.7 Å", "on_the_relaxed_bare_face": "each element's outermost atom lies at a depth of 0.0 Å for Te, 1.7 Å for Sb and 5.5 Å for Ge", "note": "The lattice lengths are the unstrained crystal's, and the bare levels the strained film's.", "hse06_gap_eV": 0.33, "r2scan_rvv10_gap_without_spin_orbit_coupling_eV": 0.37, "spin_orbit_coupling_included": true, "bare_ionisation_energy_eV": 4.65, "bare_electron_affinity_eV": 4.32}, "fit": "4 cells of Ge₂Sb₂Te₅(0001) on 3 of BeO(11-20), with [11-20] along [0001], in 61.0 Å² and 216 atoms; the film is strained by +2.9% and −5.0% in the plane and +1.5% along its normal", "values": {"valence_offset_eV": 3.86, "conduction_offset_eV": -5.4, "work_of_separation_J_per_m2": 0.26, "shortest_distance_across_A": 3.26, "interface_dipole_eV": -0.05, "alignment": "straddling (type I), with the lower conduction edge in Ge₂Sb₂Te₅ and the higher valence edge in Ge₂Sb₂Te₅"}, "standard_errors": {}, "definitions": {"valence_offset_eV": "The film's valence edge less the substrate's.", "conduction_offset_eV": "The film's conduction edge less the substrate's.", "work_of_separation_J_per_m2": "The energy to part the interface into two relaxed slabs, with the film still strained.", "shortest_distance_across_A": "The shortest distance between an atom of the substrate and one of the film.", "interface_dipole_eV": "How far joining raises the film's levels against the substrate's, from where a common vacuum level puts them."}, "search": ["the learned potential PET-MAD, with D3's dispersion, relaxed 32 placings, and has a work of separation of 0.30 J/m² for this one", "BeO ends, before relaxing and in one cell of its face, in Be₂O₂, Be₂O₂ at 1.3 Å, Be₂O₂ at 2.7 Å", "Ge₂Sb₂Te₅ ends, before relaxing and in one cell of its face, in Te, Sb at 1.7 Å"], "other_endings": [], "bonding": "shortest distance across 3.26 Å (Te–O, the film's atom first); contacts within 1.17 times their covalent radii and 0.7 Å of both atoms' shortest: none", "structure": {"cell_A": [[4.366, 0.0, 0.0], [0.0, 13.971, 0.0], [0.0, 0.0, 64.0]], "symbols": "Be Be O O Be Be O O Be Be O O Be Be O O Be Be O O Be Be O O Be Be O O Be Be O O Be Be O O Be Be O O Be Be O O Be Be O O Be Be O O Be Be O O Be Be O O Be Be O O Be Be O O Be Be O O Be Be O O Be Be O O Be Be O O Be Be O O Be Be O O Be Be O O Be Be O O Be Be O O Be Be O O Be Be O O Be Be O O Be Be O O Be Be O O Be Be O O Be Be O O Be Be O O Be Be O O Be Be O O Te Sb Te Ge Te Ge Te Sb Te Te Sb Te Ge Te Ge Te Sb Te Te Sb Te Ge Te Ge Te Sb Te Te Sb Te Ge Te Ge Te Sb Te Te Sb Te Ge Te Ge Te Sb Te Te Sb Te Ge Te Ge Te Sb Te Te Sb Te Ge Te Ge Te Sb Te Te Sb Te Ge Te Ge Te Sb Te", "substrate_atoms": 144, "positions_from_the_learned_potential_A": [[4.26, 0.61, 7.27], [2.07, 4.05, 7.27], [2.76, 0.76, 7.09], [0.57, 3.9, 7.09], [0.0, 3.09, 8.35], [2.19, 1.57, 8.35], [2.72, 3.11, 8.38], [0.54, 1.55, 8.39], [4.36, 0.77, 9.76], [2.18, 3.89, 9.76], [2.72, 0.78, 9.74], [0.53, 3.88, 9.74], [4.37, 3.1, 11.08], [2.18, 1.55, 11.08], [2.72, 3.1, 11.08], [0.53, 1.55, 11.08], [4.37, 0.78, 12.42], [2.18, 3.88, 12.42], [2.72, 0.78, 12.42], [0.53, 3.88, 12.42], [4.37, 3.1, 13.77], [2.18, 1.55, 13.77], [2.72, 3.1, 13.77], [0.53, 1.55, 13.77], [4.37, 0.78, 15.11], [2.18, 3.88, 15.11], [2.72, 0.78, 15.11], [0.53, 3.88, 15.11], [4.37, 3.1, 16.46], [2.18, 1.55, 16.46], [2.72, 3.1, 16.46], [0.53, 1.55, 16.46], [4.36, 0.77, 17.79], [2.18, 3.88, 17.79], [2.72, 0.77, 17.8], [0.54, 3.88, 17.8], [4.36, 3.1, 19.1], [2.18, 1.55, 19.11], [2.72, 3.11, 19.13], [0.53, 1.55, 19.14], [0.0, 0.76, 20.52], [2.19, 3.9, 20.5], [2.72, 0.78, 20.49], [0.54, 3.88, 20.48], [4.26, 2.93, 21.57], [2.07, 1.73, 21.58], [2.76, 3.08, 21.77], [0.57, 1.58, 21.8], [4.26, 5.27, 7.27], [2.07, 8.71, 7.27], [2.76, 5.41, 7.09], [0.57, 8.56, 7.09], [0.0, 7.75, 8.35], [2.19, 6.23, 8.35], [2.72, 7.77, 8.38], [0.54, 6.21, 8.39], [4.36, 5.43, 9.76], [2.18, 8.54, 9.76], [2.72, 5.44, 9.74], [0.53, 8.53, 9.74], [4.37, 7.76, 11.08], [2.18, 6.21, 11.08], [2.72, 7.76, 11.08], [0.53, 6.21, 11.08], [4.37, 5.43, 12.42], [2.18, 8.54, 12.42], [2.72, 5.43, 12.42], [0.53, 8.54, 12.42], [4.37, 7.76, 13.77], [2.18, 6.21, 13.77], [2.72, 7.76, 13.77], [0.53, 6.21, 13.77], [4.37, 5.43, 15.11], [2.18, 8.54, 15.11], [2.72, 5.43, 15.11], [0.53, 8.54, 15.11], [4.37, 7.76, 16.46], [2.18, 6.21, 16.46], [2.72, 7.76, 16.46], [0.53, 6.21, 16.46], [4.36, 5.43, 17.79], [2.18, 8.54, 17.79], [2.72, 5.43, 17.8], [0.54, 8.54, 17.8], [4.36, 7.76, 19.11], [2.18, 6.22, 19.11], [2.72, 7.77, 19.14], [0.53, 6.21, 19.13], [0.0, 5.42, 20.51], [2.18, 8.56, 20.53], [2.72, 5.44, 20.49], [0.53, 8.54, 20.5], [4.25, 7.59, 21.59], [2.07, 6.38, 21.58], [2.75, 7.74, 21.81], [0.57, 6.23, 21.78], [4.26, 9.92, 7.27], [2.07, 13.37, 7.27], [2.76, 10.07, 7.09], [0.57, 13.22, 7.09], [0.0, 12.4, 8.35], [2.19, 10.88, 8.35], [2.72, 12.42, 8.38], [0.54, 10.87, 8.39], [4.36, 10.09, 9.76], [2.18, 13.2, 9.76], [2.72, 10.09, 9.74], [0.53, 13.19, 9.74], [4.37, 12.42, 11.08], [2.18, 10.87, 11.08], [2.72, 12.42, 11.08], [0.53, 10.87, 11.08], [4.37, 10.09, 12.42], [2.18, 13.19, 12.42], [2.72, 10.09, 12.42], [0.53, 13.19, 12.42], [4.37, 12.42, 13.77], [2.18, 10.87, 13.77], [2.72, 12.42, 13.77], [0.53, 10.87, 13.77], [4.37, 10.09, 15.11], [2.18, 13.19, 15.11], [2.72, 10.09, 15.11], [0.53, 13.19, 15.11], [4.37, 12.42, 16.46], [2.18, 10.87, 16.46], [2.72, 12.42, 16.46], [0.53, 10.87, 16.46], [4.36, 10.09, 17.8], [2.18, 13.19, 17.79], [2.72, 10.09, 17.8], [0.53, 13.19, 17.8], [4.36, 12.41, 19.12], [2.18, 10.87, 19.12], [2.71, 12.42, 19.14], [0.53, 10.86, 19.15], [4.37, 10.08, 20.53], [2.18, 13.21, 20.52], [2.72, 10.09, 20.5], [0.54, 13.19, 20.5], [4.25, 12.25, 21.6], [2.07, 11.04, 21.61], [2.75, 12.4, 21.8], [0.56, 10.89, 21.8], [2.69, 8.46, 56.91], [0.59, 9.56, 55.19], [0.5, 7.14, 53.15], [2.82, 8.21, 51.47], [0.47, 9.36, 49.72], [0.64, 7.03, 47.98], [2.69, 8.16, 46.3], [0.61, 9.31, 44.24], [0.53, 6.93, 42.52], [2.71, 8.3, 39.33], [0.61, 9.42, 37.61], [0.51, 7.07, 35.56], [2.82, 8.21, 33.88], [0.47, 9.36, 32.13], [0.64, 7.03, 30.38], [2.69, 8.12, 28.72], [0.62, 9.19, 26.64], [0.52, 6.79, 24.98], [0.51, 4.96, 56.91], [2.77, 6.07, 55.19], [2.68, 3.65, 53.15], [0.64, 4.72, 51.47], [2.66, 5.87, 49.72], [2.82, 3.54, 47.98], [0.51, 4.67, 46.3], [2.79, 5.82, 44.24], [2.72, 3.44, 42.52], [0.53, 4.8, 39.33], [2.79, 5.93, 37.61], [2.69, 3.58, 35.56], [0.64, 4.72, 33.88], [2.66, 5.87, 32.13], [2.82, 3.54, 30.38], [0.51, 4.6, 28.72], [2.79, 5.69, 26.69], [2.69, 3.3, 24.98], [2.69, 1.47, 56.91], [0.59, 2.57, 55.19], [0.5, 0.15, 53.15], [2.82, 1.22, 51.47], [0.47, 2.38, 49.72], [0.64, 0.04, 47.98], [2.69, 1.18, 46.3], [0.61, 2.33, 44.24], [0.53, 13.92, 42.52], [2.71, 1.31, 39.33], [0.61, 2.43, 37.61], [0.51, 0.08, 35.56], [2.82, 1.22, 33.88], [0.47, 2.38, 32.13], [0.64, 0.04, 30.38], [2.69, 1.11, 28.73], [0.59, 2.19, 26.67], [0.52, 13.77, 24.91], [0.51, 11.95, 56.91], [2.77, 13.05, 55.19], [2.68, 10.63, 53.15], [0.64, 11.7, 51.47], [2.66, 12.86, 49.72], [2.82, 10.52, 47.98], [0.51, 11.65, 46.3], [2.79, 12.8, 44.24], [2.72, 10.43, 42.52], [0.53, 11.79, 39.33], [2.79, 12.91, 37.61], [2.69, 10.56, 35.56], [0.64, 11.7, 33.88], [2.66, 12.86, 32.13], [2.82, 10.52, 30.38], [0.5, 11.61, 28.73], [2.78, 12.66, 26.61], [2.72, 10.26, 24.9]], "relaxed_positions_A": [[4.26, 0.61, 7.27], [2.07, 4.05, 7.27], [2.76, 0.76, 7.09], [0.57, 3.9, 7.09], [0.0, 3.09, 8.35], [2.19, 1.57, 8.35], [2.72, 3.11, 8.38], [0.54, 1.55, 8.39], [4.36, 0.77, 9.76], [2.18, 3.89, 9.76], [2.72, 0.78, 9.74], [0.53, 3.88, 9.74], [4.37, 3.1, 11.08], [2.18, 1.55, 11.08], [2.72, 3.1, 11.08], [0.53, 1.55, 11.08], [4.37, 0.78, 12.42], [2.18, 3.88, 12.42], [2.72, 0.78, 12.42], [0.53, 3.88, 12.42], [4.37, 3.1, 13.77], [2.18, 1.55, 13.77], [2.72, 3.1, 13.77], [0.53, 1.55, 13.77], [4.37, 0.78, 15.11], [2.18, 3.88, 15.11], [2.72, 0.78, 15.11], [0.53, 3.88, 15.11], [4.37, 3.1, 16.46], [2.18, 1.55, 16.46], [2.72, 3.1, 16.46], [0.53, 1.55, 16.46], [4.37, 0.77, 17.8], [2.18, 3.88, 17.8], [2.72, 0.77, 17.8], [0.54, 3.88, 17.8], [4.37, 3.1, 19.12], [2.18, 1.55, 19.13], [2.72, 3.11, 19.13], [0.53, 1.55, 19.14], [0.01, 0.76, 20.54], [2.19, 3.9, 20.52], [2.72, 0.78, 20.5], [0.54, 3.88, 20.49], [4.26, 2.95, 21.61], [2.08, 1.72, 21.62], [2.76, 3.08, 21.77], [0.58, 1.59, 21.8], [4.26, 5.27, 7.27], [2.07, 8.71, 7.27], [2.76, 5.41, 7.09], [0.57, 8.56, 7.09], [0.0, 7.75, 8.35], [2.19, 6.23, 8.35], [2.72, 7.77, 8.38], [0.54, 6.21, 8.39], [4.36, 5.43, 9.76], [2.18, 8.54, 9.76], [2.72, 5.44, 9.74], [0.53, 8.53, 9.74], [4.37, 7.76, 11.08], [2.18, 6.21, 11.08], [2.72, 7.76, 11.08], [0.53, 6.21, 11.08], [4.37, 5.43, 12.42], [2.18, 8.54, 12.42], [2.72, 5.43, 12.42], [0.53, 8.54, 12.42], [4.37, 7.76, 13.77], [2.18, 6.21, 13.77], [2.72, 7.76, 13.77], [0.53, 6.21, 13.77], [4.37, 5.43, 15.11], [2.18, 8.54, 15.11], [2.72, 5.43, 15.11], [0.53, 8.54, 15.11], [4.37, 7.76, 16.46], [2.18, 6.21, 16.46], [2.72, 7.76, 16.46], [0.53, 6.21, 16.46], [4.37, 5.43, 17.8], [2.18, 8.54, 17.81], [2.72, 5.43, 17.8], [0.53, 8.54, 17.8], [4.37, 7.76, 19.13], [2.18, 6.22, 19.12], [2.72, 7.77, 19.15], [0.53, 6.21, 19.13], [0.0, 5.42, 20.52], [2.19, 8.55, 20.55], [2.72, 5.43, 20.49], [0.53, 8.54, 20.52], [4.26, 7.59, 21.64], [2.08, 6.36, 21.62], [2.75, 7.72, 21.81], [0.57, 6.22, 21.78], [4.26, 9.92, 7.27], [2.07, 13.37, 7.27], [2.76, 10.07, 7.09], [0.57, 13.22, 7.09], [0.0, 12.4, 8.35], [2.19, 10.88, 8.35], [2.72, 12.42, 8.38], [0.54, 10.87, 8.39], [4.36, 10.09, 9.76], [2.18, 13.2, 9.76], [2.72, 10.09, 9.74], [0.53, 13.19, 9.74], [4.37, 12.42, 11.08], [2.18, 10.87, 11.08], [2.72, 12.42, 11.08], [0.53, 10.87, 11.08], [4.37, 10.09, 12.42], [2.18, 13.19, 12.42], [2.72, 10.09, 12.42], [0.53, 13.19, 12.42], [4.37, 12.42, 13.77], [2.18, 10.87, 13.77], [2.72, 12.42, 13.77], [0.53, 10.87, 13.77], [4.37, 10.09, 15.11], [2.18, 13.19, 15.11], [2.72, 10.09, 15.11], [0.53, 13.19, 15.11], [4.37, 12.42, 16.46], [2.18, 10.87, 16.46], [2.72, 12.42, 16.46], [0.53, 10.87, 16.46], [4.37, 10.09, 17.81], [2.18, 13.19, 17.81], [2.72, 10.09, 17.81], [0.53, 13.19, 17.8], [4.36, 12.41, 19.14], [2.18, 10.87, 19.14], [2.71, 12.42, 19.15], [0.53, 10.86, 19.15], [4.37, 10.08, 20.56], [2.19, 13.21, 20.55], [2.72, 10.09, 20.52], [0.53, 13.19, 20.52], [4.26, 12.26, 21.66], [2.08, 11.03, 21.67], [2.75, 12.4, 21.81], [0.56, 10.9, 21.82], [2.72, 8.46, 56.96], [0.62, 9.56, 55.24], [0.53, 7.14, 53.2], [2.85, 8.21, 51.53], [0.5, 9.37, 49.78], [0.67, 7.03, 48.03], [2.72, 8.16, 46.36], [0.64, 9.31, 44.29], [0.56, 6.94, 42.57], [2.74, 8.3, 39.39], [0.63, 9.42, 37.67], [0.54, 7.07, 35.61], [2.85, 8.21, 33.93], [0.5, 9.37, 32.18], [0.67, 7.03, 30.44], [2.68, 8.14, 28.73], [0.62, 9.18, 26.69], [0.5, 6.8, 25.03], [0.53, 4.97, 56.96], [2.8, 6.07, 55.24], [2.71, 3.65, 53.2], [0.67, 4.72, 51.53], [2.69, 5.87, 49.78], [2.85, 3.54, 48.03], [0.53, 4.67, 46.36], [2.82, 5.82, 44.29], [2.74, 3.44, 42.57], [0.56, 4.81, 39.39], [2.82, 5.93, 37.67], [2.72, 3.58, 35.61], [0.67, 4.72, 33.93], [2.69, 5.87, 32.18], [2.85, 3.54, 30.44], [0.5, 4.61, 28.74], [2.79, 5.69, 26.75], [2.66, 3.33, 25.02], [2.72, 1.47, 56.96], [0.62, 2.58, 55.24], [0.53, 0.16, 53.2], [2.85, 1.23, 51.53], [0.5, 2.38, 49.78], [0.67, 0.05, 48.03], [2.72, 1.18, 46.36], [0.64, 2.33, 44.29], [0.56, 13.92, 42.57], [2.74, 1.31, 39.39], [0.63, 2.44, 37.67], [0.54, 0.09, 35.61], [2.85, 1.23, 33.93], [0.5, 2.38, 32.18], [0.67, 0.05, 30.44], [2.67, 1.12, 28.74], [0.6, 2.18, 26.72], [0.49, 13.78, 24.93], [0.53, 11.95, 56.96], [2.8, 13.05, 55.24], [2.71, 10.63, 53.2], [0.67, 11.7, 51.53], [2.69, 12.86, 49.78], [2.85, 10.53, 48.03], [0.53, 11.66, 46.36], [2.82, 12.81, 44.29], [2.74, 10.43, 42.57], [0.56, 11.79, 39.39], [2.82, 12.91, 37.67], [2.72, 10.56, 35.61], [0.67, 11.7, 33.93], [2.69, 12.86, 32.18], [2.85, 10.53, 30.44], [0.49, 11.63, 28.74], [2.79, 12.66, 26.64], [2.69, 10.27, 24.93]], "largest_force_eV_per_A": 0.04}, "run_times": ["structure search with the learned potential PET-MAD and D3 (216 atoms): 599 s on 16 vCPUs (AMD EPYC).", "r²SCAN+rVV10 potentials and edges of a bulk crystal in our DFT code, 2 runs (4 to 9 atoms): 3 to 9 s each on 16 vCPUs (AMD EPYC).", "HSE06 band edges of a bulk crystal in our DFT code, 2 runs (4 to 9 atoms): 4 to 17 s each on 16 vCPUs (AMD EPYC).", "r²SCAN+rVV10 relaxation of a slab in our DFT code, 3 runs (72 to 216 atoms): 89 to 899 s each on 16 vCPUs (AMD EPYC, Intel Xeon).", "r²SCAN+rVV10 single point of a slab in our DFT code, 3 runs (72 to 216 atoms): 66 to 559 s each on 16 vCPUs (AMD EPYC, Intel Xeon)."]}